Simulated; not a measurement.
{"film": "amorphous In–Zn oxide (In:Zn = 1:1)", "defect": "one Cl in place of an O", "series": "Cl atoms in place of O in amorphous In–Zn oxide (In:Zn = 1:1), from site to site", "method": "Plane-wave PAW DFT in our DFT code, at the one k-point (¼, ¼, ¼) and at the film's own fixed lattice. r²SCAN found the structures, with the middle of a smooth cutoff at 330 eV in the searches and then at 540 eV. HSE06, DD-PBE0 and HISS are single points at those structures, at 510 eV. DD-PBE0 has 1/ε∞ = 0.248 of exact exchange, by the film's calculated ε∞, and HISS is a double range-separated hybrid. An even number of electrons was relaxed without spin, and then tested for a lower magnetic state in r²SCAN, but not in the hybrids. \"HSE06, relaxed\" is no single point, but has each structure converged again in HSE06. At each charge DFT relaxed starting structures about the site. Where a first round of those gave a form of the wanted sort, with an even number of electrons, a learned potential proposed more. The lowest form of that sort was taken, which needn't be the lowest in the cell. Where hops were searched, it then settled, step by step, into any lower minimum that it reaches with its charge kept, either over less than 0.2 eV or, if that minimum is no hop away, by a way no higher than its lowest hop. The film wasn't annealed about it. At +1 it's the ion Cl⁻ at the chosen O's site, or within 2.5 Å of it. At −1, r²SCAN searched for a form that traps two further electrons on metals, of which one lies within 4.2 Å of that site or of the ion. Where there is none, or the level (+1/−1) lies over the conduction edge, it's a shallow donor as far as this search shows, and any such trap is at most metastable. Its starts had the ion at or beside its site, so that form and level are for an ion that has had no time to diffuse away. Parting into a neutral vacancy and a distant ion is often lower, and is estimated apart, where both were calculated. That adds the vacancy's formation energy to that of the added ion that is its cell's lowest in r²SCAN, with no interaction or barrier. Charge 0 wasn't searched, since all three traps of one electron that we tested gave it to the band in a larger cell. A hop moves the defect by over 1.5 Å, or changes which anions are bonded to each other. It keeps its charge all the way, and in r²SCAN has a barrier back of at least 0.15 eV. Ways on which the charge leaves for a band weren't aimed at, and don't count. A move of under 2.5 Å counts only if the ion both loses a metal and gains one. Changing places with an O was hardly searched. A hop may only cross the void that it's in, and leaving that can take several times as much, so the lowest doesn't show how mobile it is. Its hops were aimed at places between the film's atoms. Most leave its own site vacant, though an O may move in. Those by way of a second vacancy, which may be far lower, weren't searched. A hop's barrier is r²SCAN's highest saddle over the start, with no zero-point energy or correction for images. Where it has several, those within 0.1 eV of that one were tested too, and some lower ones, as where its prefactor is large. Its rate adds the waiting time over any of them that lengthens the wait by a quarter or more in some method. An untested one may still be the slowest. A rate is along that one way, and counts no time in any minimum but the start. A hop's end may fall further. A single hop may be undone, so these aren't the activation energies of diffusion. Climbing-image nudged elastic bands (NEBs) ran towards the likeliest neighbouring minima. A saddle was sought at each hump, and any that converged was relaxed down both sides, until saddles, or NEBs with no hump, joined the two ends, or a few rounds had run. The lowest hops found are given, with each sort of end in turn. Rates are from harmonic transition-state theory with quantum modes and no thermal expansion, times Skodje and Truhlar's tunnelling factor for a parabolic barrier. A prefactor is one saddle's rate divided by exp(−barrier/kT), so it includes the zero-point energy, which the barrier leaves out. Every method's rate has r²SCAN's prefactor, in which any other mode within 15 cm⁻¹ of zero counts as 15. The modes are the whole cell's, at the lower cutoff. Structures and charges are r²SCAN's. A way that was still unjoined after a few rounds of NEBs was dropped, unless those put it under every joined hop, in which case more were run. In, Ga and Zn count as bonded to O, F or N within 2.65, 2.35 and 2.5 Å, and to Cl within 0.35 more. Two anions are bonded within 2.1 Å, or 2.3 with Cl. A metal's count of O leaves out an added O₂. Its bond to O is broken or made if it passes that length by 0.15 Å on both sides.", "film's_making": "The film is modelled by 7 cubic, periodic and stoichiometric cells of 162 atoms, with no surface and no hydrogen of their own. A learned potential cooled each from a melt, at 10 K/ps from 1,900 to 700 K, at no pressure. 5 more of this film's cells were dropped for beginning to crystallise. r²SCAN relaxed the cells to zero pressure, though a cube keeps a shear stress of about 1 GPa, and aged them: it put a vacancy (neutral, and +2) or a proton at each O, or a hydride beside each metal atom, relaxed, undid that and relaxed again, and kept any form that was over 0.04 eV lower with no O–O or metal–metal bond. A wider search can still find lower ones. A sputtered or ALD film isn't made so, and its structure may differ.", "known_errors": "At 14 sites of seven such defects in two compositions, r²SCAN's search was repeated with about twice the starts and paths. Two, of F and Cl in an O's place, found lower starts and hadn't ended. Of the others' 14 lowest barriers, eight stayed within 0.05 eV, and six fell, by 3 to 23%, so a lower hop is often missed. Converged again in cells four times as large, in r²SCAN at the lower cutoff, 13 barriers moved by 0.06 eV (root mean square; 4% of their mean), and one of them by about 20%. Another, which moves 26 atoms, didn't converge there. At the same structures, 94 r²SCAN barriers, none of them O₂'s, differed in VASP by 0.05 eV (root mean square; 4% of their mean), and the oxide ion's by 9%. Against the RPA at the same structures, 131 barriers of F, Cl, N₂ and the oxide ion differed by 8% in r²SCAN, 4% in HSE06, 5% in DD-PBE0 and 14% in HISS (root mean squares, over their mean of 1.3 eV). These defects' prefactors weren't tested, and nor was the harmonic approximation.", "lab_check": "We know of no measured barrier or rate that is surely this defect's, so these values are unchecked.", "cell": {"atoms": "In36 Zn36 O90", "side_Å": 12.68, "film's_density_g/cm³": 6.32}, "site": "cell 3, site 139 (In3Zn), an O that was chosen at random, apart from its cell's others", "charges": [{"charge": "+1", "start": {"it_is": "a chloride ion", "its_anions": [{"atom": "Cl", "its_metals_(and_how_many_O_each_has)": "Zn at 2.46 Å (4 O), In at 2.62 Å (5 O), In at 2.69 Å (5 O), In at 2.82 Å (4 O)", "Bader_charge_e": -0.68}]}, "search": "18 relaxations at neighbouring places, 30 NEBs and 18 saddles, some of which may be the same", "hops": [{"hop": "Cl moves to another place", "its_move_Å": 2.05, "its_metals": {"kept": "In", "lost": "In2Zn", "gained": "In2Zn2"}, "from_its_site_at_the_start_and_the_end_Å": [0.5, 2.5], "an_O_ends_within_1_Å_of_where_it_was": false, "saddles_on_the_way": 4, "film's_change": {"furthest_move": "O by 2.10 Å", "move_over_0.5_Å": "9 O, 1 Cl and 7 Zn", "bonds_broken": "2 In–O and 6 Zn–O", "bonds_made": "2 In–O and 6 Zn–O"}, "saddle": {"its_unstable_mode_moves_most": "Cl", "its_anions": [{"atom": "Cl", "its_metals_(and_how_many_O_each_has)": "In at 2.56 Å (4 O), Zn at 2.56 Å (4 O), Zn at 2.64 Å (4 O)", "Bader_charge_e": -0.69}], "atoms_within_3.5_Å_of_the_moving_Cl_xyz": "Cl 0.00 0.00 0.00; In 2.18 -0.08 -1.33; Zn -0.33 2.12 1.39; Zn -1.98 -1.50 0.91; O -2.34 -0.88 -0.95; O 2.83 -0.07 0.64; O -0.62 -2.85 0.12; O 1.22 2.64 0.36; O -2.18 1.79 0.86; O 0.45 0.88 2.83; In -0.85 -2.23 -1.86; O 1.16 1.28 -2.52; O 1.45 -2.01 -1.79; Zn -2.86 0.99 -0.73; In 1.54 -2.74 0.25; In 2.10 -0.50 2.65; In -0.86 0.98 -3.19", "imaginary_wavenumber_cm⁻¹": 55}, "end": {"it_is": "a chloride ion", "its_anions": [{"atom": "Cl", "its_metals_(and_how_many_O_each_has)": "Zn at 2.35 Å (4 O), In at 2.71 Å (6 O), In at 2.74 Å (5 O), Zn at 2.81 Å (4 O), In at 2.84 Å (4 O)", "Bader_charge_e": -0.66}]}, "end_over_the_start_eV": {"r²SCAN": 1.32, "HSE06": 1.29, "DD-PBE0": 1.29, "HISS": 1.2}, "barrier_eV": {"r²SCAN": 1.51, "HSE06": 1.42, "DD-PBE0": 1.42, "HISS": 1.27, "HSE06, relaxed": 1.42}, "barrier's_range_across_methods": {"eV": 0.24, "percent_of_their_mean": 17}, "zero-point_change_eV": 0.09, "rates": {"100 °C": {"prefactor_THz": 0.085, "log10_of_the_rate_per_second": {"r²SCAN": -9.5, "HSE06": -8.2, "DD-PBE0": -8.2, "HISS": -6.2, "HSE06, relaxed": -8.2}, "range_in_decades": 3.3}, "250 °C": {"prefactor_THz": 0.13, "log10_of_the_rate_per_second": {"r²SCAN": -3.5, "HSE06": -2.5, "DD-PBE0": -2.5, "HISS": -1.1, "HSE06, relaxed": -2.6}, "range_in_decades": 2.3}, "400 °C": {"prefactor_THz": 0.15, "log10_of_the_rate_per_second": {"r²SCAN": -0.2, "HSE06": 0.6, "DD-PBE0": 0.6, "HISS": 1.7, "HSE06, relaxed": 0.6}, "range_in_decades": 1.8}}, "notes": ["At the end, relaxing in HSE06 led to another structure, with a move of 0.5 Å, so that has no value.", "Much of the cell rearranges on the way, so its barrier and prefactor may depend strongly on the cell's size."]}], "barriers_of_the_other_hops_that_were_found,_in_r²SCAN_at_the_lower_cutoff_eV": [2.0, 2.86], "notes": ["r²SCAN's search also met a minimum 0.54 eV under the start, with the defect 2.8 Å away and 12 of the atoms moved by over 0.5 Å."]}], "note_on_the_runs": "A run of rough relaxations has up to four, with the time of all and the steps of the longest.", "run_times": ["rough r²SCAN relaxations of a search, in our DFT code, 5 runs (162 atoms): 476 to 1,012 s each on 4 vCPUs (AMD EPYC, AMD EPYC 9755, Intel Xeon).", "rough r²SCAN bands, with their saddles and descents, in our DFT code, 30 runs (162 atoms): 151 to 3,907 s each on 4 vCPUs (AMD EPYC, AMD EPYC 9755, Intel Xeon).", "r²SCAN saddle search and single point, in our DFT code (162 atoms): 286 s on 8 vCPUs (AMD EPYC 9755).", "single points in HSE06, DD-PBE0, HISS, with the search for lower states, in our DFT code, 2 runs (162 atoms): 37 s each on one H100.", "HSE06 saddle search and single point, in our DFT code (162 atoms): 27 s on one H100.", "r²SCAN relaxation and single point, in our DFT code (162 atoms): 277 s on 8 vCPUs (AMD EPYC 9755).", "HSE06 relaxation and single point, in our DFT code (162 atoms): 22 s on one H100.", "the whole cell's rough r²SCAN force constants, by finite differences, in our DFT code, 3 runs (162 atoms): 164 to 188 s each on one H100.", "single points in r²SCAN, HSE06, DD-PBE0, HISS, with the search for lower states, in our DFT code, 2 runs (162 atoms): 39 to 44 s each on one H100."]}